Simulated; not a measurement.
{"formula": "La4As3Se", "space_group": "Pmmm", "property": "plasma frequency and Fermi velocity", "method": {"name": "r²SCAN+rVV10", "program": "The DFT code and BoltzTraP2 26.3.1", "known_error": "In our tests on 28 metals, its plasma frequencies missed the measured ones by 13% in the median and were mostly too high, most of all in the magnets Fe and FeSn, at 1.7 and 2.6 times the measured."}, "notes": ["BoltzTraP2 interpolated the bands from 408 irreducible k-points. The sums over the Fermi surface are at 300 K, without spin–orbit coupling. The plasma frequency is Drude's, unscreened. All electrons are taken to have one mean free path λ, which isn't calculated. Correlations that make electrons heavier are left out."], "values": {"plasma_frequency_eV": 3.28, "rms_fermi_velocity_1e5_m_per_s": 6.73, "resistivity_times_mean_free_path_1e-16_ohm_m2": 31.2, "lowest_plasma_frequency_eV": 3.21, "highest_plasma_frequency_eV": 3.38, "resistivity_times_mean_free_path_along_best_axis_1e-16_ohm_m2": 29.8, "resistivity_times_mean_free_path_along_worst_axis_1e-16_ohm_m2": 32.1}, "structure": {"cell": {"a": 4.348, "b": 6.147, "c": 8.702}, "sites": [["La", "1a", 0, 0, 0], ["La", "1c", 0, 0, 0.5], ["La", "2t", 0.5, 0.5, 0.2431], ["As", "1e", 0, 0.5, 0], ["As", "2s", 0.5, 0, 0.2527], ["Se", "1g", 0, 0.5, 0.5]], "relaxed_in": "r²SCAN+rVV10", "starting_structure": "a guess, made by putting other elements into a known structure and scaling its cell"}, "ground_state": {"method": "r²SCAN+rVV10", "program": "dft", "energy_above_hull_meV_per_atom": 3, "magnetic_order": "none"}, "notes_on_the_results": {"notes": ["The plasma frequency is 3.38 eV along a, 3.27 along b and 3.21 along c, with a root mean square of 3.28. On their own k-mesh, these sums have 0.27 states per eV and atom at the Fermi level.", "The resistivity times λ is 29.8 × 10⁻¹⁶ Ω m² along a, 31.7 along b and 32.1 along c, with a harmonic mean of 31.2."]}, "run_times": {"this_property": ["r²SCAN+rVV10 single point with band energies, 5 runs (8 atoms, 210 k-points): from 7 s (bands at 69 k-points) to 26 s (bands at 320 k-points) on 16 vCPUs, summing to 90 s.", "BoltzTraP2, band interpolation and Boltzmann transport, 3 runs (8 atoms, 4 bands): from 3 s (69 irreducible k-points) to 4 s (408 irreducible k-points) on 4 vCPUs (Intel Xeon), summing to 10 s.", "Together these used 25 vCPU-minutes."]}}